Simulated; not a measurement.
{"series": "Adsorption of ethyl compounds, EtX, on α-cristobalite SiO₂(101) with 2.4 OSiMe₃ and 2.4 OH per nm², beyond DFT", "what_changes": "the head group X", "about": "These values are gathered from the members' own records, and the series may have further members that aren't given here. A pair of members is compared in the methods that have both. The methods disagree on it if two put it in opposite orders, each by more than any stated margin, and it's otherwise too close to tell if one is within that margin. Signs are counted likewise. A percentage is null where the mean size is within the margin. Agreement between methods doesn't show that they're right.", "quantities": [{"quantity": "adsorption energy, in eV", "methods_and_checks": ["Plane-wave PAW DFT, with one adsorbate in a periodic slab's cell. A learned potential proposed the poses, r²SCAN+rVV10 relaxed the best, and the other functionals took its lowest structure, which they relaxed again on metals and left as it was elsewhere, so another form may be lower in them. Each value is for the lowest structure found in which the adsorbate stays whole, counted from the clean slab and the free adsorbate, and is negative for binding. A member that reacted in every start, or in effect in its lowest structure, is missing. Reactions weren't searched for and no barrier was calculated, so a member with no remark on a lower product may be only metastable too. Members can also differ in their cell, as each one's coverage shows, and unlike surfaces in their slab's thickness and in how fully they're ended. The methods beyond DFT are single points on r²SCAN+rVV10's structures. The RPA takes the whole slab and PBEsol's orbitals, and rSE adds renormalised single excitations. A CCSD(T)-corrected value is RPA+rSE's on the slab, or failing that r²SCAN+rVV10's, plus CCSD(T)'s difference from it on a capped cluster."], "members": [{"member": "EtOH", "note": "0.6 per nm²; hydrogen-bonded, reaching below the outermost atoms; in r²SCAN+rVV10 its class is unchecked against measurements; in CCSD(T) its class is unchecked against measurements", "CCSD(T)-corrected": -0.73, "RPA+rSE": -0.78, "RPA": -0.61, "r²SCAN+rVV10": -0.81, "rev-vdW-DF2": -0.74, "RPBE-D3": -0.67, "HSE06-D3": -0.77, "ωB97M-V": -0.81}, {"member": "EtSH", "note": "0.6 per nm²; hydrogen-bonded, reaching below the outermost atoms; in r²SCAN+rVV10 its class is unchecked against measurements; in CCSD(T) its class is unchecked against measurements", "CCSD(T)-corrected": -0.48, "RPA+rSE": -0.5, "RPA": -0.35, "r²SCAN+rVV10": -0.53, "rev-vdW-DF2": -0.47, "RPBE-D3": -0.46, "HSE06-D3": -0.57, "ωB97M-V": -0.55}], "agreement": {"margin": 0.05, "all methods": {"on_each_member's_sign": {"agree": 2, "disagree": 0}, "on_each_pair's_order": {"agree": 1, "disagree": 0}}, "RPA+rSE against CCSD(T)-corrected": {"on_each_member's_sign": {"agree": 2, "disagree": 0}, "on_each_pair's_order": {"agree": 1, "disagree": 0}, "mean_difference": -0.035, "mean_absolute_difference_as_percent_of_the_mean_size": 5.8, "mean_absolute_difference_in_changes_between_members_as_percent_of_their_mean_size": 12.0}, "RPA against CCSD(T)-corrected": {"on_each_member's_sign": {"agree": 2, "disagree": 0}, "on_each_pair's_order": {"agree": 1, "disagree": 0}, "mean_difference": 0.125, "mean_absolute_difference_as_percent_of_the_mean_size": 20.7, "mean_absolute_difference_in_changes_between_members_as_percent_of_their_mean_size": 4.0}, "r²SCAN+rVV10 against CCSD(T)-corrected": {"on_each_member's_sign": {"agree": 2, "disagree": 0}, "on_each_pair's_order": {"agree": 1, "disagree": 0}, "mean_difference": -0.065, "mean_absolute_difference_as_percent_of_the_mean_size": 10.7, "mean_absolute_difference_in_changes_between_members_as_percent_of_their_mean_size": 12.0}, "rev-vdW-DF2 against CCSD(T)-corrected": {"on_each_member's_sign": {"agree": 2, "disagree": 0}, "on_each_pair's_order": {"agree": 1, "disagree": 0}, "mean_difference": 0.0, "mean_absolute_difference_as_percent_of_the_mean_size": 1.7, "mean_absolute_difference_in_changes_between_members_as_percent_of_their_mean_size": 8.0}, "RPBE-D3 against CCSD(T)-corrected": {"on_each_member's_sign": {"agree": 2, "disagree": 0}, "on_each_pair's_order": {"agree": 1, "disagree": 0}, "mean_difference": 0.04, "mean_absolute_difference_as_percent_of_the_mean_size": 6.6, "mean_absolute_difference_in_changes_between_members_as_percent_of_their_mean_size": 16.0}, "HSE06-D3 against CCSD(T)-corrected": {"on_each_member's_sign": {"agree": 2, "disagree": 0}, "on_each_pair's_order": {"agree": 1, "disagree": 0}, "mean_difference": -0.065, "mean_absolute_difference_as_percent_of_the_mean_size": 10.7, "mean_absolute_difference_in_changes_between_members_as_percent_of_their_mean_size": 20.0}, "ωB97M-V against CCSD(T)-corrected": {"on_each_member's_sign": {"agree": 2, "disagree": 0}, "on_each_pair's_order": {"agree": 1, "disagree": 0}, "mean_difference": -0.075, "mean_absolute_difference_as_percent_of_the_mean_size": 12.4, "mean_absolute_difference_in_changes_between_members_as_percent_of_their_mean_size": 4.0}}}]}